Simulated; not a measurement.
{"subject": "Diffusion of In along the Σ5 (210)[001] symmetric tilt boundary of Rh (fcc)", "series": ["Solutes and the host's own atoms diffusing along the Σ5 (210)[001] symmetric tilt boundary of Rh (fcc), in which the moving element changes", "Diffusion of In along grain boundaries of Rh (fcc), in which the boundary changes", "Diffusion of In along the Σ5 (210)[001] symmetric tilt boundary of metals, in which the host changes"], "method": "Plane-wave PAW r²SCAN, at a cutoff of 450 eV, with no spin–orbit coupling, zero-point energy, tunnelling or entropy. The periodic cell has 150 sites and one defect, 8.5 Å from its images. Its size is fixed, as are the atoms at its second boundary, 13.1 Å away. The perfect crystal's cell has 108 sites, and meshes that are about as dense. A learned potential proposed the defect's forms and the hops between them, some of several atoms at once, within about 4.5 Å of the boundary. An optimiser of ours then relaxed on r²SCAN's forces the forms that might be lowest, and the forms and saddles of the lowest routes, aiming at 0.03 eV/Å, on 5 k-points and with a Gaussian smearing of 0.25 eV. Those runs had no spin. It passed by those of the host's hops that the potential, corrected by the case's DFT results, put about 0.3 eV or more under their route's top. Hops in which atoms pass from site to site in a ring round the cell were left out. Each relaxed hop was traced from end to end, in steps that move no atom by more than about 1 Å, so a short one may have no points but its ends and its top. No frequencies were calculated. Each energy is a single point on 25 k-points, with a search for lower electronic states, extrapolated from a smearing of 0.15 eV. There the program solves a few k-points and interpolates to the rest, and the search's trials take a coarser mesh. The other methods are such single points on r²SCAN's deciding structures, on 25 k-points, scaled to their own volume of Rh: PBEsol (360 eV, lengths × 0.9943) and RPBE (360 eV, lengths × 1.0142). Lengths, charges and moments are r²SCAN's. A route is a chain of hops that carries In on without end, at least partly along the named direction, and its migration barrier is its highest point over that defect's lowest form. A guest and its vacancy or extra atom travel together, within about half the cell's width, so routes on which they part are left out. Each activation energy counts from the lowest state in its own cell, so where the boundary binds the mover it can have a higher one than the crystal and still carry more. An activation energy adds the cost of forming that defect from the lowest state of In in the same cell, with the host's atoms taken from or given to the perfect crystal.", "known_errors": "In random cases without a gap, a second search, twice as hard and on another potential, changed the easiest direction's value by 0.03 eV on average (2% of the mean value), and by over 0.1 eV in 4 of 32, and the other direction's by 0.02 eV on average (1% of the mean value), and by over 0.1 eV in 3 of 32. In tests, mostly of metals' grain boundaries, a new search in a cell of about twice the area changed the easiest direction's value by 0.15 eV on average (8% of the mean value), and by over 0.1 eV in 7 of 12, and the other direction's by 0.13 eV on average (6% of the mean value), and by over 0.1 eV in 3 of 11. One ordered boundary or interface at 0 K isn't a real one, which is more disordered and has many routes.", "lab_check": "This sort missed its lab check, of activation energies in metals. Differences between guests in one metal were off by 0.41 eV, or 148% of their measured size. Differences between metals' self-diffusion were off by 0.50 eV, or 54% of their measured size. Most guests' measurements are of the triple product, which includes segregation, and were compared with the route's top over the guest in the perfect crystal. The median of three of our higher-energy boundaries stood for a polycrystal. Each was taken in its easiest direction, though a real polycrystal needs the harder ones too.", "clean_boundary": {"method": "r²SCAN", "crystal": "fcc", "sigma": 5, "disorientation_deg": 36.87, "energy_J_m2": 1.457, "excess_volume_A": 0.38, "work_of_separation_J_m2": 4.15, "roomiest_hole_radius_A": 2.2, "roomiest_hole_radius_in_the_bulk_A": 1.9, "repeat_in_coincidence_cells": 1, "found_by": "A search of 1,798 trials on interatomic potentials, ranked by the learned PET-MAD, varied the grains' slide, the boundary's number of atoms and its repeat, at the crystal's composition. r²SCAN relaxed the lowest candidates, and this is the lowest of those that ended soundly, or the simplest that ties with it."}, "in_the_perfect_crystal": [{"defect": "In on a site", "searched": {"PET-MAD": {"starts": 5, "forms": 1}, "r²SCAN": {"forms": 1}}, "forms": [{"form": "A", "In": {"neighbours_A": {"Rh": [2.73, 2.74, 2.74, 2.74, 2.74, 2.74, 2.74, 2.74, 2.74, 2.74, 2.74, 2.74]}, "next_atom_beyond_those_A": 3.79, "Voronoi_volume_A3": 14.5, "from_the_nearest_Rh_site_A": 0.0, "Bader_charge_e": 0.82}, "over_the_lowest_form_eV": {"r²SCAN": 0.0}}], "lowest_form_over_the_lowest_state_of_In_here_eV": {"r²SCAN": 0.0, "PBEsol": 0.0, "RPBE": 0.0}}, {"defect": "In in place of Rh, with one Rh vacancy", "searched": {"PET-MAD": {"starts": 20, "forms": 4, "paths": 9}, "r²SCAN": {"forms": 2, "paths": 2, "further_tops_looked_at": 1}}, "forms": [{"form": "A", "In": {"neighbours_A": {"Rh": [2.68, 2.68, 2.68, 2.68, 2.73, 2.73, 2.8, 2.8, 2.8, 2.8, 2.86]}, "next_atom_beyond_those_A": 3.65, "Voronoi_volume_A3": 15.9, "from_the_nearest_Rh_site_A": 0.16, "Bader_charge_e": 0.79}, "emptiest_Rh_site_before_it_was_emptied": {"neighbours_A": {"Rh": [2.69, 2.69, 2.69, 2.69, 2.69, 2.69, 2.69, 2.69, 2.69, 2.69, 2.69, 2.69]}, "next_atom_beyond_those_A": 3.8, "Voronoi_volume_A3": 13.7}, "nearest_atom_to_that_site_now_A": 2.53, "In_to_that_A": 2.53, "over_the_lowest_form_eV": {"r²SCAN": 0.0}}, {"form": "B", "In": {"neighbours_A": {"Rh": [2.73, 2.73, 2.73, 2.73, 2.74, 2.74, 2.74, 2.74, 2.74, 2.74, 2.76, 2.76]}, "next_atom_beyond_those_A": 3.78, "Voronoi_volume_A3": 14.5, "from_the_nearest_Rh_site_A": 0.01, "Bader_charge_e": 0.81}, "emptiest_Rh_site_before_it_was_emptied": {"neighbours_A": {"Rh": [2.69, 2.69, 2.69, 2.69, 2.69, 2.69, 2.69, 2.69, 2.69, 2.69, 2.69, 2.69]}, "next_atom_beyond_those_A": 3.8, "Voronoi_volume_A3": 13.7}, "nearest_atom_to_that_site_now_A": 2.6, "In_to_that_A": 4.64, "over_the_lowest_form_eV": {"r²SCAN": 0.25}}], "lowest_form_over_the_lowest_state_of_In_here_eV": {"r²SCAN": 1.55, "PBEsol": 1.74, "RPBE": 1.43}, "main_hops": [{"hop": 1, "between_forms": ["A", "A"], "atoms_that_move_A": [["In", 2.37]], "In_at_the_top": {"neighbours_A": {"Rh": [2.51, 2.51, 2.51, 2.51, 2.97, 2.97, 2.97, 2.97]}, "next_atom_beyond_those_A": 3.53, "Voronoi_volume_A3": 17.9, "Bader_charge_e": 0.83}, "top_over_its_two_ends_eV": {"r²SCAN": [0.83, 0.83]}, "top_over_the_lowest_form_eV": {"r²SCAN": 0.83}}, {"hop": 2, "between_forms": ["A", "B"], "atoms_that_move_A": [["Rh", 2.57]], "Rh_at_the_top": {"neighbours_A": {"Rh": [2.46, 2.46, 2.46, 2.47]}, "next_atom_beyond_those_A": 2.9, "Voronoi_volume_A3": 17.2, "Bader_charge_e": 0.06}, "top_over_its_two_ends_eV": {"r²SCAN": [1.88, 1.63]}, "top_over_the_lowest_form_eV": {"r²SCAN": 1.88}}], "lowest_route_in_any_direction": {"hops_in_a_repeat": 7, "repeat_A": 2.69, "highest_hop": 2, "migration_barrier_eV": {"r²SCAN": 1.88, "PBEsol": 2.02, "RPBE": 1.74}}}, {"defect": "In as an interstitial, or on a site beside an interstitial Rh atom", "not_calculated": "The learned potential put this defect's forms, and any routes that it found, over 1 eV above another's."}], "at_the_boundary": [{"defect": "In on a site", "searched": {"PET-MAD": {"starts": 27, "forms": 11}, "r²SCAN": {"forms": 1}}, "forms": [{"form": "A", "In": {"height_A": 0.04, "neighbours_A": {"Rh": [2.83, 2.83, 2.83, 2.83, 2.83, 2.85, 2.85, 2.86, 2.87, 2.87, 2.88, 2.89]}, "next_atom_beyond_those_A": 3.8, "Voronoi_volume_A3": 17.0, "from_the_nearest_Rh_site_A": 0.01, "Bader_charge_e": 0.77}, "over_the_lowest_form_eV": {"r²SCAN": 0.0}}], "lowest_form_over_the_lowest_state_of_In_here_eV": {"r²SCAN": 0.0, "PBEsol": 0.0, "RPBE": 0.0}}, {"defect": "In in place of Rh, with one Rh vacancy", "searched": {"PET-MAD": {"starts": 252, "forms": 230, "paths": 699}, "r²SCAN": {"forms": 13, "paths": 10, "further_tops_looked_at": 13}}, "forms": [{"form": "A", "In": {"height_A": 0.16, "neighbours_A": {"Rh": [2.69, 2.73, 2.73]}, "next_atom_beyond_those_A": 3.03, "Voronoi_volume_A3": 19.8, "from_the_nearest_Rh_site_A": 1.07, "Bader_charge_e": 0.79}, "emptiest_Rh_site_before_it_was_emptied": {"height_A": 1.15, "neighbours_A": {"Rh": [2.37, 2.58, 2.58, 2.6, 2.6, 2.65, 2.65, 2.78, 2.78, 2.85]}, "next_atom_beyond_those_A": 3.63, "Voronoi_volume_A3": 14.3}, "nearest_atom_to_that_site_now_A": 1.31, "In_to_that_A": 1.31, "over_the_lowest_form_eV": {"r²SCAN": 0.0}}, {"form": "B", "In": {"height_A": 1.18, "neighbours_A": {"Rh": [2.63, 2.69, 2.72, 2.82, 2.88, 2.89, 2.94, 2.96, 3.07, 3.2]}, "next_atom_beyond_those_A": 3.33, "Voronoi_volume_A3": 18.1, "from_the_nearest_Rh_site_A": 0.8, "Bader_charge_e": 0.81}, "emptiest_Rh_site_before_it_was_emptied": {"height_A": 1.15, "neighbours_A": {"Rh": [2.37, 2.58, 2.58, 2.6, 2.6, 2.65, 2.65, 2.78, 2.78, 2.85]}, "next_atom_beyond_those_A": 3.63, "Voronoi_volume_A3": 14.3}, "nearest_atom_to_that_site_now_A": 2.05, "In_to_that_A": 2.05, "over_the_lowest_form_eV": {"r²SCAN": 0.44}}, {"form": "C", "In": {"height_A": 1.59, "neighbours_A": {"Rh": [2.69, 2.69, 2.72, 2.72, 2.74, 2.77, 2.77, 2.81, 2.92, 2.92, 2.98]}, "next_atom_beyond_those_A": 3.37, "Voronoi_volume_A3": 16.2, "from_the_nearest_Rh_site_A": 0.28, "Bader_charge_e": 0.8}, "emptiest_Rh_site_before_it_was_emptied": {"height_A": 1.15, "neighbours_A": {"Rh": [2.37, 2.58, 2.58, 2.6, 2.6, 2.65, 2.65, 2.78, 2.78, 2.85]}, "next_atom_beyond_those_A": 3.63, "Voronoi_volume_A3": 14.3}, "nearest_atom_to_that_site_now_A": 2.04, "In_to_that_A": 3.7, "over_the_lowest_form_eV": {"r²SCAN": 1.05}}, {"form": "D", "In": {"height_A": 1.14, "neighbours_A": {"Rh": [2.46, 2.62, 2.65, 2.66, 2.7, 2.72, 2.76, 2.8, 2.88, 2.91]}, "next_atom_beyond_those_A": 3.64, "Voronoi_volume_A3": 15.5, "from_the_nearest_Rh_site_A": 0.11, "Bader_charge_e": 0.73}, "emptiest_Rh_site_before_it_was_emptied": {"height_A": 1.15, "neighbours_A": {"Rh": [2.37, 2.58, 2.58, 2.6, 2.6, 2.65, 2.65, 2.78, 2.78, 2.85]}, "next_atom_beyond_those_A": 3.63, "Voronoi_volume_A3": 14.3}, "nearest_atom_to_that_site_now_A": 2.11, "In_to_that_A": 4.55, "over_the_lowest_form_eV": {"r²SCAN": 1.28}}, {"form": "E", "In": {"height_A": 1.59, "neighbours_A": {"Rh": [2.69, 2.69, 2.74, 2.74, 2.74, 2.8, 2.8, 2.83, 2.94, 2.94, 2.99]}, "next_atom_beyond_those_A": 3.52, "Voronoi_volume_A3": 16.9, "from_the_nearest_Rh_site_A": 0.29, "Bader_charge_e": 0.79}, "emptiest_Rh_site_before_it_was_emptied": {"height_A": 1.79, "neighbours_A": {"Rh": [2.6, 2.65, 2.65, 2.71, 2.71, 2.71, 2.73, 2.74, 2.74, 2.77, 2.77]}, "next_atom_beyond_those_A": 3.66, "Voronoi_volume_A3": 15.0}, "nearest_atom_to_that_site_now_A": 2.34, "In_to_that_A": 3.37, "over_the_lowest_form_eV": {"r²SCAN": 1.5}}, {"form": "F", "In": {"height_A": 1.49, "neighbours_A": {"Rh": [2.68, 2.68, 2.73, 2.75, 2.75, 2.8, 2.8, 2.84, 2.94, 2.94, 2.99]}, "next_atom_beyond_those_A": 3.58, "Voronoi_volume_A3": 16.9, "from_the_nearest_Rh_site_A": 0.3, "Bader_charge_e": 0.79}, "emptiest_Rh_site_before_it_was_emptied": {"height_A": 1.87, "neighbours_A": {"Rh": [2.61, 2.64, 2.64, 2.7, 2.71, 2.71, 2.73, 2.74, 2.74, 2.76, 2.76]}, "next_atom_beyond_those_A": 3.66, "Voronoi_volume_A3": 15.0}, "nearest_atom_to_that_site_now_A": 2.34, "In_to_that_A": 3.36, "over_the_lowest_form_eV": {"r²SCAN": 1.54}}], "lowest_form_over_the_lowest_state_of_In_here_eV": {"r²SCAN": 0.46, "PBEsol": 0.45, "RPBE": 0.37}, "main_hops": [{"hop": 1, "between_forms": ["B", "D"], "atoms_that_move_A": [["Rh", 2.37], ["In", 1.97]], "In_at_the_top": {"height_A": 1.15, "neighbours_A": {"Rh": [2.51, 2.58, 2.59, 2.69, 2.72, 2.83, 2.84, 3.09, 3.14]}, "next_atom_beyond_those_A": 3.22, "Voronoi_volume_A3": 16.8, "Bader_charge_e": 0.76}, "top_over_its_two_ends_eV": {"r²SCAN": [1.41, 0.56]}, "top_over_the_lowest_form_eV": {"r²SCAN": 1.84}}, {"hop": 2, "between_forms": ["one that isn't listed", "one that isn't listed"], "atoms_that_move_A": [["Rh", 2.64], ["Rh", 2.6], ["In", 1.12]], "In_at_the_top": {"height_A": 0.93, "neighbours_A": {"Rh": [2.5, 2.65, 2.7, 2.71, 2.75, 2.77, 2.8, 2.83, 2.88, 2.88]}, "next_atom_beyond_those_A": 3.6, "Voronoi_volume_A3": 16.2, "Bader_charge_e": 0.76}, "top_over_the_lowest_form_eV": {"r²SCAN": 2.0}}, {"hop": 3, "between_forms": ["F", "E"], "atoms_that_move_A": [["In", 3.08]], "In_at_the_top": {"height_A": 0.19, "neighbours_A": {"Rh": [2.55, 2.55, 2.68, 2.68, 2.78, 2.79, 3.01, 3.03, 3.04]}, "next_atom_beyond_those_A": 3.36, "Voronoi_volume_A3": 18.8, "Bader_charge_e": 0.77}, "top_over_its_two_ends_eV": {"r²SCAN": [0.46, 0.5]}, "top_over_the_lowest_form_eV": {"r²SCAN": 2.0}}, {"hop": 4, "between_forms": ["C", "E"], "atoms_that_move_A": [["Rh", 2.26]], "Rh_at_the_top": {"height_A": 1.16, "neighbours_A": {"Rh": [2.51, 2.51, 2.52, 2.56, 2.56]}, "next_atom_beyond_those_A": 2.97, "Voronoi_volume_A3": 17.7, "Bader_charge_e": -0.02}, "top_over_its_two_ends_eV": {"r²SCAN": [1.04, 0.59]}, "top_over_the_lowest_form_eV": {"r²SCAN": 2.09}}], "lowest_route_along_[001]": {"hops_in_a_repeat": 8, "repeat_A": {"[001]": 3.8, "[1-20]": 0.0}, "highest_hop": 1, "migration_barrier_eV": {"r²SCAN": 1.84, "PBEsol": 2.0, "RPBE": 1.74}}, "lowest_route_along_[1-20]": {"hops_in_a_repeat": 13, "repeat_A": {"[001]": 1.9, "[1-20]": 4.25}, "highest_hop": 4, "migration_barrier_eV": {"r²SCAN": 2.09, "PBEsol": 2.34, "RPBE": 1.98}}}, {"defect": "In as an interstitial, or on a site beside an interstitial Rh atom", "searched": {"PET-MAD": {"starts": 160, "forms": 37, "paths": 430}, "r²SCAN": {"forms": 5, "paths": 5, "further_tops_looked_at": 3}}, "forms": [{"form": "A", "In": {"height_A": 0.04, "neighbours_A": {"Rh": [2.8, 2.82, 2.82, 2.83, 2.84, 2.85, 2.85, 2.86, 2.86, 2.87, 2.94, 2.97]}, "next_atom_beyond_those_A": 3.71, "Voronoi_volume_A3": 17.1, "from_the_nearest_Rh_site_A": 0.04, "Bader_charge_e": 0.78}, "Rh_atom_farthest_off_a_site": {"height_A": 0.05, "neighbours_A": {"Rh": [2.37, 2.37, 2.48, 2.49, 2.49, 2.5, 2.59, 2.67, 2.67]}, "next_atom_beyond_those_A": 3.17, "Voronoi_volume_A3": 12.5, "from_the_nearest_Rh_site_A": 2.06}, "In_to_that_A": 4.59, "host_atoms_well_off_their_sites": 1, "over_the_lowest_form_eV": {"r²SCAN": 0.0}}, {"form": "B", "In": {"height_A": 0.04, "neighbours_A": {"Rh": [2.65, 2.72, 2.75, 2.81, 2.81, 2.81, 2.81, 2.96, 2.98, 3.02, 3.02, 3.06, 3.06]}, "next_atom_beyond_those_A": 3.81, "Voronoi_volume_A3": 16.6, "from_the_nearest_Rh_site_A": 0.2, "Bader_charge_e": 0.79}, "Rh_atom_farthest_off_a_site": {"height_A": 0.05, "neighbours_A": {"Rh": [2.38, 2.38, 2.51, 2.51, 2.51, 2.51, 2.69, 2.7], "In": [2.65]}, "next_atom_beyond_those_A": 3.17, "Voronoi_volume_A3": 12.8, "from_the_nearest_Rh_site_A": 2.07}, "In_to_that_A": 2.65, "host_atoms_well_off_their_sites": 1, "over_the_lowest_form_eV": {"r²SCAN": 0.08}}, {"form": "C", "In": {"height_A": 0.05, "neighbours_A": {"Rh": [2.76, 2.77, 2.8, 2.82, 2.85, 2.85, 2.9, 2.91, 2.91, 2.93, 3.01, 3.02, 3.05]}, "next_atom_beyond_those_A": 3.7, "Voronoi_volume_A3": 17.1, "from_the_nearest_Rh_site_A": 0.1, "Bader_charge_e": 0.8}, "Rh_atom_farthest_off_a_site": {"height_A": 0.08, "neighbours_A": {"Rh": [2.37, 2.39, 2.49, 2.5, 2.51, 2.52, 2.56, 2.72], "In": [2.77]}, "next_atom_beyond_those_A": 3.06, "Voronoi_volume_A3": 12.7, "from_the_nearest_Rh_site_A": 2.08}, "In_to_that_A": 2.77, "host_atoms_well_off_their_sites": 1, "over_the_lowest_form_eV": {"r²SCAN": 0.11}}, {"form": "D", "In": {"height_A": 1.22, "neighbours_A": {"Rh": [2.53, 2.54, 2.56, 2.6, 2.7, 2.7, 2.8, 2.82, 2.87, 3.05]}, "next_atom_beyond_those_A": 3.2, "Voronoi_volume_A3": 15.3, "from_the_nearest_Rh_site_A": 0.3, "Bader_charge_e": 0.77}, "Rh_atom_farthest_off_a_site": {"height_A": 0.12, "neighbours_A": {"Rh": [2.35, 2.39, 2.48, 2.52, 2.56, 2.59, 2.72, 2.77, 3.0], "In": [2.56]}, "next_atom_beyond_those_A": 3.32, "Voronoi_volume_A3": 12.9, "from_the_nearest_Rh_site_A": 2.04}, "In_to_that_A": 2.56, "host_atoms_well_off_their_sites": 1, "over_the_lowest_form_eV": {"r²SCAN": 0.61}}, {"form": "E", "In": {"height_A": 0.08, "neighbours_A": {"Rh": [2.43, 2.44, 2.55, 2.56, 2.57, 2.57, 2.65, 2.76, 2.76]}, "next_atom_beyond_those_A": 3.08, "Voronoi_volume_A3": 13.5, "from_the_nearest_Rh_site_A": 2.05, "Bader_charge_e": 0.69}, "over_the_lowest_form_eV": {"r²SCAN": 1.18}}], "lowest_form_over_the_lowest_state_of_In_here_eV": {"r²SCAN": 1.14, "PBEsol": 1.2, "RPBE": 1.02}, "main_hops": [{"hop": 1, "between_forms": ["D", "D"], "atoms_that_move_A": [["Rh", 2.71], ["Rh", 2.71]], "Rh_at_the_top": {"height_A": 0.03, "neighbours_A": {"Rh": [2.32, 2.45, 2.46, 2.5, 2.53, 2.9, 2.98, 3.04, 3.06], "In": [2.86]}, "next_atom_beyond_those_A": 3.53, "Voronoi_volume_A3": 15.3, "Bader_charge_e": 0.0}, "top_over_its_two_ends_eV": {"r²SCAN": [0.88, 0.88]}, "top_over_the_lowest_form_eV": {"r²SCAN": 1.49}}, {"hop": 2, "between_forms": ["D", "E"], "atoms_that_move_A": [["Rh", 2.15], ["In", 2.08]], "In_at_the_top": {"height_A": 0.36, "neighbours_A": {"Rh": [2.44, 2.53, 2.57, 2.6, 2.63, 2.63, 2.73, 2.79, 2.79, 3.09]}, "next_atom_beyond_those_A": 3.48, "Voronoi_volume_A3": 14.4, "Bader_charge_e": 0.72}, "top_over_its_two_ends_eV": {"r²SCAN": [0.92, 0.35]}, "top_over_the_lowest_form_eV": {"r²SCAN": 1.53}}, {"hop": 3, "between_forms": ["E", "C"], "atoms_that_move_A": [["Rh", 2.53], ["In", 2.39]], "In_at_the_top": {"height_A": 0.06, "neighbours_A": {"Rh": [2.48, 2.49, 2.5, 2.56, 2.57, 2.78, 2.78, 2.81, 2.85]}, "next_atom_beyond_those_A": 3.42, "Voronoi_volume_A3": 15.1, "Bader_charge_e": 0.77}, "top_over_its_two_ends_eV": {"r²SCAN": [0.92, 1.98]}, "top_over_the_lowest_form_eV": {"r²SCAN": 2.09}}, {"hop": 4, "between_forms": ["C", "E"], "atoms_that_move_A": [["Rh", 2.64], ["In", 2.6]], "In_at_the_top": {"height_A": 0.04, "neighbours_A": {"Rh": [2.42, 2.42, 2.48, 2.64, 2.65, 2.7, 2.82, 2.82]}, "next_atom_beyond_those_A": 3.33, "Voronoi_volume_A3": 15.4, "Bader_charge_e": 0.74}, "top_over_its_two_ends_eV": {"r²SCAN": [1.99, 0.92]}, "top_over_the_lowest_form_eV": {"r²SCAN": 2.09}}], "lowest_route_along_[001]": {"hops_in_a_repeat": 3, "repeat_A": {"[001]": 3.8, "[1-20]": 0.0}, "highest_hop": 2, "migration_barrier_eV": {"r²SCAN": 1.53, "PBEsol": 1.67, "RPBE": 1.46}}, "lowest_route_along_[1-20]": {"hops_in_a_repeat": 2, "repeat_A": {"[001]": 1.9, "[1-20]": 4.25}, "highest_hop": 4, "migration_barrier_eV": {"r²SCAN": 2.09, "PBEsol": 2.26, "RPBE": 1.97}}}], "result": {"in the perfect crystal": {"carried_in_r²SCAN_by": "In in place of Rh, with one Rh vacancy", "activation_energy_eV": {"r²SCAN": 3.43, "PBEsol": 3.76, "RPBE": 3.17}}, "along [001]": {"carried_in_r²SCAN_by": "In in place of Rh, with one Rh vacancy", "activation_energy_eV": {"r²SCAN": 2.3, "PBEsol": 2.45, "RPBE": 2.11}}, "along [1-20]": {"carried_in_r²SCAN_by": "In in place of Rh, with one Rh vacancy", "activation_energy_eV": {"r²SCAN": 2.55, "PBEsol": 2.8, "RPBE": 2.35}}, "segregation_energy_eV_negative_if_bound": {"r²SCAN": -0.76, "PBEsol": -0.84, "RPBE": -0.75}, "easiest_top_over_the_lowest_state_in_the_perfect_crystal_eV": {"r²SCAN": 1.54, "PBEsol": 1.61, "RPBE": 1.35}, "easiest_direction_less_the_perfect_crystal_eV": {"r²SCAN": -1.13, "PBEsol": -1.31, "RPBE": -1.06}, "agreement": "The methods agree on the sign. In r²SCAN, PBEsol and RPBE the activation energy is lower along the boundary. They span 0.25 eV, or 19% of the largest.", "with_the_segregation_energy_counted": {"about": "That difference plus the segregation energy is the change in the activation energy of the flux of In, while it's dilute and in equilibrium with the perfect crystal. A strongly bound one soon fills its sites, and then gains less.", "easiest_direction_less_the_perfect_crystal_eV": {"r²SCAN": -1.89, "PBEsol": -2.15, "RPBE": -1.81}, "agreement": "The methods agree on the sign. In r²SCAN, PBEsol and RPBE that flux has a lower activation energy along the boundary. They span 0.34 eV, or 16% of the largest."}, "log10_rates": {"about": "The common logarithm of (kT/h) exp(−E/kT), per second, with that activation energy as E. The prefactor is assumed, and entropies and correlation are left out, so it may be off by a few powers of ten.", "at_100_C": {"easiest direction": {"r²SCAN": -18.2, "PBEsol": -20.2, "RPBE": -15.6, "spread": 4.6}, "perfect crystal": {"r²SCAN": -33.4, "PBEsol": -37.9, "RPBE": -29.9, "spread": 8.0}}, "at_400_C": {"easiest direction": {"r²SCAN": -4.1, "PBEsol": -5.2, "RPBE": -2.7, "spread": 2.5}, "perfect crystal": {"r²SCAN": -12.5, "PBEsol": -15.0, "RPBE": -10.6, "spread": 4.4}}}}, "structures": {"of": "In in place of Rh, with one Rh vacancy, at the boundary, relaxed in r²SCAN", "cell_A": [[9.5016, -4.2492, 0.0], [0.0, 8.4984, 0.0], [0.0, 0.0, 26.248]], "boundary_at_z_A": 13.12, "symbols": "Rh Rh Rh Rh Rh Rh Rh Rh Rh Rh Rh Rh Rh Rh Rh Rh Rh Rh Rh Rh Rh Rh Rh Rh Rh Rh Rh Rh Rh Rh Rh Rh Rh Rh Rh Rh Rh Rh Rh Rh Rh Rh Rh Rh Rh Rh Rh Rh Rh Rh Rh Rh Rh Rh Rh Rh Rh Rh Rh Rh Rh Rh Rh Rh Rh Rh Rh Rh Rh Rh Rh Rh Rh Rh Rh Rh Rh Rh Rh Rh Rh Rh Rh Rh Rh Rh Rh Rh Rh Rh Rh Rh Rh Rh Rh Rh Rh Rh Rh Rh Rh Rh Rh Rh Rh Rh Rh Rh Rh Rh Rh Rh Rh Rh Rh Rh Rh Rh Rh Rh Rh Rh Rh Rh Rh Rh Rh Rh Rh Rh Rh Rh Rh Rh Rh Rh Rh Rh Rh Rh Rh Rh Rh Rh Rh Rh Rh Rh In", "lowest_form_A": [[0.95, 2.61, 1.15], [2.85, 0.88, 1.79], [2.85, 0.83, 24.38], [0.95, 2.54, 25.02], [0.95, 0.02, 26.21], [4.75, 2.61, 1.15], [6.65, 0.88, 1.79], [6.65, 0.83, 24.38], [4.75, 2.54, 25.02], [4.75, 0.02, 26.21], [2.85, 6.86, 1.15], [4.75, 5.13, 1.79], [4.75, 5.08, 24.38], [2.85, 6.79, 25.02], [2.85, 4.27, 26.21], [8.55, 2.61, 1.15], [10.45, 0.88, 1.79], [10.45, 0.83, 24.38], [8.55, 2.54, 25.02], [8.55, 0.02, 26.21], [6.65, 6.86, 1.15], [8.55, 5.13, 1.79], [8.55, 5.08, 24.38], [6.65, 6.79, 25.02], [6.65, 4.27, 26.21], [-0.95, 3.43, 2.7], [0.95, 1.71, 3.58], [2.85, 0.03, 4.39], [-0.95, 2.57, 5.27], [0.95, 0.88, 6.15], [0.95, 3.43, 6.96], [2.84, 1.74, 7.83], [0.95, 0.05, 8.71], [0.95, 2.59, 9.56], [2.8, 0.89, 10.44], [-0.94, 3.42, 11.29], [0.95, 4.43, 13.08], [-0.94, 3.37, 14.87], [2.79, 0.85, 15.73], [0.95, 2.54, 16.6], [-0.94, 4.23, 17.47], [2.84, 1.69, 18.33], [0.95, 3.38, 19.21], [0.95, 0.83, 20.01], [-0.95, 2.52, 20.9], [0.95, 4.21, 21.76], [0.95, 1.65, 22.58], [-0.95, 3.38, 23.46], [2.85, 3.43, 2.7], [4.75, 1.71, 3.58], [6.65, 0.03, 4.39], [2.85, 2.57, 5.27], [4.75, 0.88, 6.14], [4.76, 3.44, 6.94], [6.66, 1.74, 7.8], [4.74, 0.04, 8.68], [4.74, 2.59, 9.48], [6.65, 0.88, 10.35], [2.84, 3.42, 11.29], [4.75, 1.71, 11.9], [4.78, 4.24, 13.09], [4.75, 1.66, 14.27], [2.84, 3.37, 14.87], [6.65, 0.83, 15.82], [4.74, 2.55, 16.69], [2.84, 4.23, 17.47], [6.65, 1.69, 18.36], [4.76, 3.39, 19.22], [4.75, 0.83, 20.02], [2.85, 2.52, 20.9], [4.75, 4.22, 21.78], [4.75, 1.66, 22.58], [2.85, 3.38, 23.46], [0.95, 7.68, 2.7], [2.85, 5.96, 3.59], [4.75, 4.28, 4.39], [0.95, 6.82, 5.26], [2.85, 5.12, 6.14], [2.85, 7.69, 6.93], [4.75, 5.99, 7.8], [2.84, 4.28, 8.7], [2.84, 6.86, 9.48], [4.75, 5.13, 10.35], [0.95, 7.69, 11.28], [2.87, 5.96, 11.89], [2.97, 8.4, 13.09], [2.88, 5.91, 14.27], [0.95, 7.66, 14.88], [4.75, 5.08, 15.82], [2.84, 6.81, 16.69], [0.95, 8.5, 17.45], [4.75, 5.94, 18.36], [2.85, 7.64, 19.24], [2.85, 5.07, 20.02], [0.95, 6.77, 20.91], [2.85, 8.47, 21.78], [2.85, 5.9, 22.58], [0.95, 7.63, 23.47], [6.65, 3.43, 2.7], [8.55, 1.71, 3.59], [10.45, 0.02, 4.41], [6.65, 2.57, 5.26], [8.55, 0.87, 6.14], [8.56, 3.44, 6.93], [10.45, 1.74, 7.81], [8.56, 0.03, 8.7], [8.56, 2.61, 9.48], [10.45, 0.87, 10.38], [6.64, 3.43, 11.24], [8.53, 1.71, 11.89], [8.44, 4.15, 13.09], [8.52, 1.66, 14.28], [6.64, 3.39, 14.93], [10.45, 0.83, 15.79], [8.56, 2.56, 16.69], [6.66, 4.24, 17.49], [10.45, 1.69, 18.36], [8.56, 3.39, 19.24], [8.55, 0.82, 20.02], [6.65, 2.52, 20.91], [8.55, 4.22, 21.78], [8.55, 1.65, 22.58], [6.65, 3.38, 23.47], [4.75, 7.68, 2.7], [6.65, 5.96, 3.58], [8.55, 4.28, 4.39], [4.75, 6.82, 5.26], [6.66, 5.13, 6.14], [6.64, 7.69, 6.94], [8.56, 5.99, 7.83], [6.66, 4.29, 8.68], [6.66, 6.84, 9.48], [8.6, 5.14, 10.44], [4.76, 7.68, 11.24], [6.65, 5.96, 11.9], [6.62, 8.49, 13.09], [6.65, 5.9, 14.27], [4.76, 7.64, 14.93], [8.61, 5.1, 15.73], [6.66, 6.8, 16.69], [4.74, 8.49, 17.49], [8.56, 5.94, 18.34], [6.64, 7.64, 19.22], [6.66, 5.08, 20.02], [4.75, 6.77, 20.91], [6.65, 8.47, 21.78], [6.65, 5.9, 22.58], [4.75, 7.63, 23.47], [0.95, 1.74, 12.97]], "top_of_the_easiest_route_A": [[0.95, 2.61, 1.15], [2.85, 0.88, 1.79], [2.85, 0.83, 24.38], [0.95, 2.54, 25.02], [0.95, 0.02, 26.21], [4.75, 2.61, 1.15], [6.65, 0.88, 1.79], [6.65, 0.83, 24.38], [4.75, 2.54, 25.02], [4.75, 0.02, 26.21], [2.85, 6.86, 1.15], [4.75, 5.13, 1.79], [4.75, 5.08, 24.38], [2.85, 6.79, 25.02], [2.85, 4.27, 26.21], [8.55, 2.61, 1.15], [10.45, 0.88, 1.79], [10.45, 0.83, 24.38], [8.55, 2.54, 25.02], [8.55, 0.02, 26.21], [6.65, 6.86, 1.15], [8.55, 5.13, 1.79], [8.55, 5.08, 24.38], [6.65, 6.79, 25.02], [6.65, 4.27, 26.21], [-0.95, 3.43, 2.7], [0.96, 1.71, 3.58], [2.86, 0.03, 4.38], [-0.94, 2.57, 5.26], [0.96, 0.87, 6.14], [0.96, 3.43, 6.94], [2.86, 1.74, 7.8], [0.95, 0.03, 8.69], [0.96, 2.6, 9.49], [2.88, 0.86, 10.33], [-0.92, 3.44, 11.34], [1.03, 1.65, 11.9], [1.15, 4.39, 12.95], [2.77, 0.84, 15.73], [0.95, 2.55, 16.77], [-0.97, 4.24, 17.42], [2.83, 1.69, 18.37], [0.93, 3.4, 19.26], [0.94, 0.82, 20.02], [-0.96, 2.52, 20.91], [0.94, 4.22, 21.78], [0.94, 1.65, 22.58], [-0.95, 3.38, 23.48], [2.85, 3.43, 2.7], [4.76, 1.71, 3.58], [6.66, 0.02, 4.38], [2.86, 2.57, 5.25], [4.76, 0.88, 6.13], [4.76, 3.44, 6.93], [6.68, 1.74, 7.81], [4.78, 0.04, 8.65], [4.78, 2.6, 9.46], [6.7, 0.89, 10.39], [2.9, 3.43, 11.23], [4.76, 1.71, 11.88], [4.77, 4.27, 13.06], [4.71, 1.69, 14.27], [2.87, 3.42, 14.9], [6.57, 0.88, 15.86], [4.7, 2.56, 16.69], [2.84, 4.24, 17.5], [6.64, 1.69, 18.36], [4.73, 3.38, 19.24], [4.73, 0.83, 20.04], [2.84, 2.52, 20.92], [4.74, 4.22, 21.78], [4.75, 1.66, 22.58], [2.85, 3.38, 23.47], [0.95, 7.68, 2.7], [2.86, 5.96, 3.58], [4.76, 4.28, 4.38], [0.96, 6.82, 5.25], [2.86, 5.12, 6.14], [2.86, 7.68, 6.92], [4.77, 5.98, 7.8], [2.85, 4.28, 8.67], [2.85, 6.85, 9.44], [4.78, 5.12, 10.33], [0.94, 7.65, 11.34], [2.92, 5.98, 11.86], [2.89, 8.48, 13.04], [2.88, 5.96, 14.26], [0.91, 7.64, 14.84], [4.77, 5.11, 15.8], [2.84, 6.82, 16.69], [0.94, 8.47, 17.45], [4.74, 5.95, 18.37], [2.84, 7.64, 19.24], [2.85, 5.08, 20.03], [0.94, 6.77, 20.91], [2.84, 8.47, 21.78], [2.84, 5.91, 22.58], [0.95, 7.63, 23.47], [6.66, 3.43, 2.7], [8.56, 1.71, 3.58], [10.46, 0.02, 4.39], [6.66, 2.57, 5.25], [8.56, 0.87, 6.14], [8.56, 3.43, 6.94], [10.46, 1.74, 7.81], [8.57, 0.04, 8.7], [8.57, 2.58, 9.54], [10.44, 0.89, 10.38], [6.68, 3.42, 11.31], [8.55, 1.69, 12.21], [8.53, 4.25, 13.09], [8.48, 0.24, 14.4], [6.64, 3.39, 14.87], [10.49, 0.85, 15.8], [8.54, 2.49, 16.6], [6.61, 4.22, 17.5], [10.44, 1.69, 18.34], [8.54, 3.37, 19.21], [8.54, 0.83, 20.02], [6.64, 2.52, 20.91], [8.54, 4.22, 21.76], [8.55, 1.65, 22.58], [6.65, 3.38, 23.47], [4.75, 7.68, 2.69], [6.66, 5.96, 3.58], [8.56, 4.27, 4.39], [4.76, 6.82, 5.25], [6.66, 5.12, 6.14], [6.67, 7.68, 6.92], [8.57, 5.98, 7.81], [6.68, 4.27, 8.69], [6.69, 6.85, 9.48], [8.57, 5.12, 10.39], [4.75, 7.67, 11.18], [6.64, 5.96, 11.91], [6.44, 8.49, 12.97], [6.71, 5.99, 14.3], [4.76, 7.66, 14.91], [8.49, 4.99, 15.88], [6.64, 6.82, 16.71], [4.72, 8.49, 17.5], [8.53, 5.95, 18.36], [6.64, 7.65, 19.24], [6.64, 5.07, 20.03], [4.75, 6.77, 20.92], [6.65, 8.47, 21.79], [6.65, 5.9, 22.58], [4.75, 7.63, 23.47], [0.4, 2.18, 14.27]]}, "run_times": ["search for forms and paths on the learned potential PET-MAD, 18 runs (107 to 151 atoms): 3 to 3,363 s each on 8 vCPUs (AMD EPYC, Intel Xeon).", "search for forms and paths on the learned potential PET-MAD, 2 runs (149 to 151 atoms): 2,332 to 3,297 s each on 16 vCPUs (AMD EPYC, Intel Xeon).", "force constants on the learned potential PET-MAD, from which DFT's optimiser starts, 12 runs (149 to 151 atoms): 48 to 241 s each on 8 vCPUs (AMD EPYC, Intel Xeon).", "r²SCAN relaxations of forms, paths and saddles in the DFT code, 15 runs (149 to 151 atoms): 12 to 103 s each on one H100.", "r²SCAN single point, with a search for lower electronic states, in the DFT code, 25 runs (107 to 151 atoms): 33 to 86 s each on one H100.", "PBEsol stresses of the perfect crystal, for its lattice, in the DFT code (1 atoms): 6 s on 16 vCPUs (AMD EPYC).", "PBEsol single point, with a search for lower electronic states, in the DFT code, 9 runs (149 to 151 atoms): 26 to 33 s each on one H100.", "RPBE stresses of the perfect crystal, for its lattice, in the DFT code (1 atoms): 5 s on 16 vCPUs (AMD EPYC).", "RPBE single point, with a search for lower electronic states, in the DFT code, 9 runs (149 to 151 atoms): 26 to 38 s each on one H100.", "r²SCAN single point, with a search for lower electronic states, in the DFT code, 2 runs (108 to 150 atoms): 39 to 61 s each on one H200.", "PBEsol single point, with a search for lower electronic states, in the DFT code (150 atoms): 33 s on one H200.", "RPBE single point, with a search for lower electronic states, in the DFT code (150 atoms): 27 s on one H200.", "r²SCAN relaxations of forms, paths and saddles in the DFT code, 5 runs (107 to 108 atoms): 296 to 637 s each on 8 vCPUs (AMD EPYC 9755, Intel Xeon 6975P-C).", "PBEsol single point, with a search for lower electronic states, in the DFT code, 4 runs (107 to 108 atoms): 139 to 346 s each on 8 vCPUs (AMD EPYC, AMD EPYC 9755, Intel Xeon).", "RPBE single point, with a search for lower electronic states, in the DFT code, 4 runs (107 to 108 atoms): 259 to 370 s each on 8 vCPUs (AMD EPYC, AMD EPYC 9755, Intel Xeon)."]}